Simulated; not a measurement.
{"film": "amorphous Ga–Zn oxide (Ga:Zn = 2:1)", "defect": "two H in an oxygen vacancy", "series": "Pairs of H in oxygen vacancies in amorphous Ga–Zn oxide (Ga:Zn = 2:1), from site to site", "method": "Plane-wave PAW DFT in our DFT code, at the one k-point (¼, ¼, ¼) and at the film's own fixed lattice. r²SCAN found the structures, with the middle of a smooth cutoff at 330 eV in the searches and then at 540 eV. HSE06, DD-PBE0 and HISS are single points at those structures, at 510 eV. DD-PBE0 has 1/ε∞ = 0.313 of exact exchange, by the film's calculated ε∞, and HISS is a double range-separated hybrid. An even number of electrons was relaxed without spin, and then tested for a lower magnetic state in r²SCAN, but in the hybrids only at saddles with a narrow gap. \"HSE06, relaxed\" is no single point, but has each structure converged again in HSE06. At each charge DFT relaxed starting structures about the site, and for a full shell that stayed there a learned potential proposed more. The lowest form at the site was taken, which needn't be the lowest in the cell. Where hops were searched, it then settled, step by step, into any lower minimum that it reaches with its electrons kept, either over less than 0.2 eV or, if that minimum is no hop away, by a way no higher than its lowest hop. Values are for the settled form unless they say otherwise. At charge 0 only forms with both H on metals were searched, and others may lie lower. At +2, which was searched less widely, the pair is H₂, or one H on metal with a hydroxyl near it. A hop moves an O or H by over 1.5 Å to another site, or changes what an H is bonded to. It keeps any trapped electrons at every minimum and saddle on its way, and in r²SCAN has a barrier back of at least 0.15 eV. Its barrier is r²SCAN's highest saddle over the start, with no zero-point energy or correction for images. Where it has several, those within 0.1 eV of that one were tested too, and some lower ones, as where its prefactor is large. Its rate adds the waiting time over any of them that lengthens the wait by a quarter or more in some method. An untested one may still be the slowest. A rate is along that one way, and counts no time in any minimum but the start. A hop's end may fall further. A single hop may be undone, so these aren't the activation energies of diffusion. Climbing-image nudged elastic bands (NEBs) ran towards the likeliest neighbouring minima. A saddle was sought at each hump, and any that converged was relaxed down both sides, until saddles, or NEBs with no hump, joined the two ends, or a few rounds had run. The lowest hops found are given, with each sort of end in turn. Rates are from harmonic transition-state theory with quantum modes and no thermal expansion, times Skodje and Truhlar's tunnelling factor for a parabolic barrier. A prefactor is one saddle's rate divided by exp(−barrier/kT), so it includes the zero-point energy, which the barrier leaves out. Every method's rate has r²SCAN's prefactor, in which any other mode within 15 cm⁻¹ of zero counts as 15. The modes are the whole cell's, at the lower cutoff. Structures and charges are r²SCAN's. In, Ga and Zn count as bonded to O within 2.65, 2.35 and 2.5 Å, and to H within 2.45, 2.2 and 2.25. A bond to O is broken or made if it passes that by 0.15 Å on both sides. Coordinates are in Å from the O, the vacant site, the H or the middle of two H.", "film's_making": "The film is modelled by 8 cubic, periodic and stoichiometric cells of 168 atoms, with no surface and no hydrogen of their own. A learned potential cooled each from a melt, at 10 K/ps from 1,900 to 700 K, at no pressure. r²SCAN relaxed the cells to zero pressure, though a cube keeps a shear stress of about 1 GPa, and aged them: it put a vacancy (neutral, and +2) or a proton at each O, or a hydride beside each metal atom, relaxed, undid that and relaxed again, and kept any form that was over 0.04 eV lower with no O–O or metal–metal bond. A wider search can still find lower ones. A sputtered or ALD film isn't made so, and its structure may differ.", "known_errors": "At 34 sites r²SCAN's search was repeated with twice the effort and another seed. Of their 50 lowest barriers, 37 stayed within 0.05 eV. The rest moved by a median of 24%, and three several-fold, mostly as the defect began in another form. At the full cutoff and with opposite finite differences, 12 hops' r²SCAN prefactors moved by 0.08 of a decade (root mean square; 20%), but the harmonic approximation itself wasn't tested. Converged again in cells eight times as large, in r²SCAN at the lower cutoff, 61 barriers moved by 0.10 eV (root mean square; 12% of their mean), and most where the defect rearranges the film widely. Nine more had saddles whose filled level lay over r²SCAN's conduction edge or within 0.3 eV of it, and at least four of those ionised. Even with their electrons kept at the defect, the nine fell by 25% on average (17% in HSE06 at those structures), and two by over 75%. At the same structures, 31 r²SCAN barriers differed in VASP by 0.05 eV (root mean square; 6%). Against the RPA at the same structures, 36 barriers of defects with H were on average 12% lower in r²SCAN, and 7 to 8% in HSE06 and DD-PBE0, while HISS's scattered by 12%. For 24 of bare vacancies, the root mean square difference was 5% in HSE06 and DD-PBE0, 10% in r²SCAN and 14% in HISS.", "lab_check": "We found no measured barrier or rate that is known to be this defect's, so these values are unchecked. Models of films' anneals and transistors' drift that were built on like calculations have missed their tests against measurements.", "cell": {"atoms": "Ga48 Zn24 O96", "side_Å": 12.94, "film's_density_g/cm³": 5.08}, "site": "cell 8, site 138 (Ga2Zn2), an O that was chosen at random, apart from its cell's others", "charges": [{"charge": "0", "start": {"vacant_O_site_in_the_perfect_film": {"its_metals_(and_how_many_O_each_has)": "Zn at 1.93 Å (5 O), Ga at 1.93 Å (5 O), Ga at 1.95 Å (4 O), Zn at 2.08 Å (4 O)", "Bader_charge_e": -1.31, "electron's_potential_energy_over_the_mean_at_O_eV": 0.01}, "hydrogen_is": "two H on metals", "hydrogen": [{"nearest_O_Å": 2.385, "its_metals": "Ga at 1.60 Å (4 O), Zn at 1.79 Å (3 O)", "other_H_Å": 2.374, "Bader_charge_e": -0.44}, {"nearest_O_Å": 2.352, "its_metals": "Zn at 1.63 Å (3 O), Ga at 1.77 Å (4 O)", "other_H_Å": 2.374, "Bader_charge_e": -0.47}]}, "search": "31 relaxations at neighbouring places, 26 NEBs and 33 saddles", "hops": [{"hop": "H moves among the metals", "saddles_on_the_way": 1, "H_moves_Å": [3.03, 1.01], "film's_change": {"furthest_move": "O by 1.01 Å", "move_over_0.5_Å": "3 O, 1 Zn and 1 Ga", "bonds_broken": "1 Ga–O and 2 Zn–O", "bonds_made": "2 Ga–O and 2 Zn–O"}, "saddle": {"its_unstable_mode_moves_most": "H", "hydrogen": [{"nearest_O_Å": 2.321, "its_metals": "Zn at 1.64 Å (3 O)", "other_H_Å": 2.427, "Bader_charge_e": -0.46}, {"nearest_O_Å": 2.49, "its_metals": "Zn at 1.60 Å (3 O), Ga at 1.79 Å (4 O)", "other_H_Å": 2.427, "Bader_charge_e": -0.47}], "atoms_within_3.5_Å_of_the_moving_H_xyz": "H 0.00 0.00 0.00; Zn -0.73 1.43 -0.36; Ga 1.41 0.20 -1.74; O -0.22 0.28 2.29; Ga 1.16 -0.94 1.89; Zn -1.99 -0.34 1.34; H 1.77 1.55 -0.62; O -0.12 1.14 -2.20; O 0.97 -2.34 0.74; O -2.76 0.66 -0.28; O 0.77 -1.56 -2.33; O 2.66 -1.02 -0.86; O -2.05 -2.23 0.92; Ga 1.65 -2.63 -0.97; O -0.97 3.21 0.47", "imaginary_wavenumber_cm⁻¹": 171}, "end": {"hydrogen_is": "two H on metals", "hydrogen": [{"nearest_O_Å": 2.311, "its_metals": "Zn at 1.61 Å (3 O), Zn at 1.69 Å (3 O)", "other_H_Å": 2.548, "Bader_charge_e": -0.4}, {"nearest_O_Å": 2.473, "its_metals": "Zn at 1.63 Å (3 O), Ga at 1.82 Å (4 O)", "other_H_Å": 2.548, "Bader_charge_e": -0.47}]}, "end_over_the_start_eV": {"r²SCAN": 0.54, "HSE06": 0.49, "DD-PBE0": 0.45, "HISS": 0.44, "HSE06, relaxed": 0.49}, "barrier_eV": {"r²SCAN": 0.79, "HSE06": 0.76, "DD-PBE0": 0.75, "HISS": 0.79, "HSE06, relaxed": 0.77}, "barrier's_range_across_methods": {"eV": 0.05, "percent_of_their_mean": 6}, "zero-point_change_eV": -0.05, "rates": {"100 °C": {"prefactor_THz": 240.0, "log10_of_the_rate_per_second": {"r²SCAN": 3.6, "HSE06": 4.0, "DD-PBE0": 4.3, "HISS": 3.6, "HSE06, relaxed": 4.0}, "range_in_decades": 0.6, "H's_rate_over_D's": 1.5}, "250 °C": {"prefactor_THz": 190.0, "log10_of_the_rate_per_second": {"r²SCAN": 6.6, "HSE06": 6.9, "DD-PBE0": 7.1, "HISS": 6.6, "HSE06, relaxed": 6.9}, "range_in_decades": 0.4, "H's_rate_over_D's": 1.4}, "400 °C": {"prefactor_THz": 170.0, "log10_of_the_rate_per_second": {"r²SCAN": 8.3, "HSE06": 8.5, "DD-PBE0": 8.6, "HISS": 8.3, "HSE06, relaxed": 8.5}, "range_in_decades": 0.3, "H's_rate_over_D's": 1.3}}}, {"hop": "from two H on metals to H₂", "saddles_on_the_way": 2, "H_moves_Å": [1.83, 3.35], "film's_change": {"furthest_move": "Zn by 0.92 Å", "move_over_0.5_Å": "2 Zn", "bonds_broken": "3 Zn–O", "bonds_made": "1 Zn–O"}, "saddle": {"its_unstable_mode_moves_most": "H", "hydrogen": [{"nearest_O_Å": 2.299, "its_metals": "Ga at 1.66 Å (4 O)", "other_H_Å": 0.96, "Bader_charge_e": -0.26}, {"nearest_O_Å": 2.455, "its_metals": "Zn at 1.72 Å (2 O), Ga at 2.13 Å (4 O), Zn at 2.17 Å (3 O)", "other_H_Å": 0.96, "Bader_charge_e": -0.05}], "atoms_within_3.5_Å_of_the_moving_H_xyz": "H 0.00 0.00 0.00; H 0.40 -0.77 0.41; Zn 0.73 1.51 -0.42; Ga -0.80 -1.45 1.34; Zn -1.81 1.16 -0.26; O 0.67 -1.63 -1.71; O -2.23 -0.22 1.20; O 2.39 0.45 -0.84; Ga -0.60 -0.46 -2.49; O 0.55 -0.84 2.74; O -0.18 1.98 2.17; O -1.13 -2.81 0.09; O -2.07 0.57 -2.20; Ga 2.41 -1.11 -1.84; Zn 1.45 1.10 2.73", "imaginary_wavenumber_cm⁻¹": 389}, "end": {"hydrogen_is": "H₂", "hydrogen": [{"nearest_O_Å": 2.156, "other_H_Å": 0.741, "Bader_charge_e": 0.0}, {"nearest_O_Å": 2.15, "other_H_Å": 0.741, "Bader_charge_e": -0.03}], "trapped_electrons": {"of_the_highest_filled_level": "Zn with 2 O has 24% (and gains 0.78 e), Zn with 3 O has 12% (and gains 0.24 e), Ga with 4 O has 7% (and gains 0.24 e)", "closest_of_those_metals": "Zn–Zn at 2.52 Å, against 3.43 in the perfect film"}}, "end_over_the_start_eV": {"r²SCAN": 0.97, "HSE06": 0.94, "DD-PBE0": 0.99, "HISS": 1.05, "HSE06, relaxed": 0.94}, "barrier_eV": {"r²SCAN": 1.42, "HSE06": 1.48, "DD-PBE0": 1.57, "HISS": 1.67, "HSE06, relaxed": 1.47}, "barrier's_range_across_methods": {"eV": 0.25, "percent_of_their_mean": 16}, "zero-point_change_eV": -0.03, "rates": {"100 °C": {"prefactor_THz": 13.0, "log10_of_the_rate_per_second": {"r²SCAN": -6.0, "HSE06": -6.8, "DD-PBE0": -8.0, "HISS": -9.4, "HSE06, relaxed": -6.8}, "range_in_decades": 3.4, "H's_rate_over_D's": 1.5}, "250 °C": {"prefactor_THz": 10.0, "log10_of_the_rate_per_second": {"r²SCAN": -0.6, "HSE06": -1.2, "DD-PBE0": -2.1, "HISS": -3.0, "HSE06, relaxed": -1.2}, "range_in_decades": 2.4, "H's_rate_over_D's": 1.4}, "400 °C": {"prefactor_THz": 9.4, "log10_of_the_rate_per_second": {"r²SCAN": 2.4, "HSE06": 1.9, "DD-PBE0": 1.3, "HISS": 0.5, "HSE06, relaxed": 2.0}, "range_in_decades": 1.9, "H's_rate_over_D's": 1.3}}}, {"hop": "from two H on metals to one H on metal and a hydroxyl", "saddles_on_the_way": 2, "H_moves_Å": [1.41, 4.7], "film's_change": {"furthest_move": "O by 1.46 Å", "move_over_0.5_Å": "2 O and 1 Zn", "bonds_broken": "2 Ga–O and 1 Zn–O"}, "saddle": {"its_unstable_mode_moves_most": "H", "hydrogen": [{"nearest_O_Å": 2.48, "its_metals": "Zn at 1.72 Å (1 O), Ga at 1.73 Å (4 O)", "other_H_Å": 3.239, "Bader_charge_e": -0.48}, {"nearest_O_Å": 1.308, "next_O_Å": 2.72, "between_those_O_Å": 3.03, "nearest_O's_metals": "Ga at 1.82 Å (4 O), Ga at 1.94 Å (4 O)", "its_metals": "Zn at 1.71 Å (1 O), Ga at 1.87 Å (4 O)", "other_H_Å": 3.239, "Bader_charge_e": 0.05}], "atoms_within_3.5_Å_of_the_moving_H_xyz": "H 0.00 0.00 0.00; O -0.20 1.23 0.41; Zn -0.25 -1.66 -0.32; Ga -0.72 0.94 -1.44; Ga -0.82 0.78 2.07; O -1.27 -0.99 2.18; O 1.70 -1.30 1.95; O 0.32 0.34 -2.98; O -2.56 0.63 -1.66; Ga 2.22 0.46 2.15; O 1.27 -2.87 -0.37; H -1.49 -2.86 -0.31; O 2.68 0.79 -1.68; O 0.70 0.99 3.15; O -0.70 2.78 -1.79; O 2.71 1.84 1.00", "imaginary_wavenumber_cm⁻¹": 1109}, "end": {"hydrogen_is": "one H on metal and a hydroxyl", "hydrogen": [{"nearest_O_Å": 2.483, "its_metals": "Ga at 1.72 Å (4 O), Zn at 1.79 Å (1 O)", "other_H_Å": 5.186, "Bader_charge_e": -0.49}, {"nearest_O_Å": 0.985, "next_O_Å": 1.79, "between_those_O_Å": 2.75, "nearest_O's_metals": "Ga at 1.84 Å (4 O), Ga at 2.21 Å (4 O)", "other_H_Å": 5.186, "Bader_charge_e": 0.61}], "trapped_electrons": {"of_the_highest_filled_level": "Zn with 1 O has 26% (and gains 0.67 e), Ga with 4 O has 21% (and gains 0.58 e)", "closest_of_those_metals": "Zn–Ga at 2.43 Å, against 3.29 in the perfect film"}}, "end_over_the_start_eV": {"r²SCAN": 0.37, "HSE06": 0.33, "DD-PBE0": 0.38, "HISS": 0.44, "HSE06, relaxed": 0.32}, "barrier_eV": {"r²SCAN": 1.7, "HSE06": 1.75, "DD-PBE0": 1.83, "HISS": 1.91, "HSE06, relaxed": 1.75}, "barrier's_range_across_methods": {"eV": 0.22, "percent_of_their_mean": 12}, "zero-point_change_eV": -0.09, "rates": {"100 °C": {"prefactor_THz": 2700.0, "log10_of_the_rate_per_second": {"r²SCAN": -7.5, "HSE06": -8.2, "DD-PBE0": -9.2, "HISS": -10.4, "HSE06, relaxed": -8.2}, "range_in_decades": 2.9, "H's_rate_over_D's": 3.6}, "250 °C": {"prefactor_THz": 1000.0, "log10_of_the_rate_per_second": {"r²SCAN": -1.3, "HSE06": -1.9, "DD-PBE0": -2.6, "HISS": -3.4, "HSE06, relaxed": -1.9}, "range_in_decades": 2.1, "H's_rate_over_D's": 2.3}, "400 °C": {"prefactor_THz": 680.0, "log10_of_the_rate_per_second": {"r²SCAN": 2.1, "HSE06": 1.7, "DD-PBE0": 1.1, "HISS": 0.5, "HSE06, relaxed": 1.7}, "range_in_decades": 1.6, "H's_rate_over_D's": 1.9}}}]}], "note_on_the_runs": "A run of rough relaxations has up to four, with the time of all and the steps of the longest.", "run_times": ["rough r²SCAN relaxations of a search, in our DFT code, 8 runs (169 atoms): 485 to 4,950 s each on 4 vCPUs (AMD EPYC, Intel Xeon).", "rough r²SCAN bands, with their saddles and descents, in our DFT code, 21 runs (169 atoms): 401 to 4,012 s each on 4 vCPUs (AMD EPYC, Intel Xeon).", "rough r²SCAN bands, with their saddles and descents, in our DFT code, 5 runs (169 atoms): 359 to 1,430 s each on 8 vCPUs (AMD EPYC, Intel Xeon).", "r²SCAN saddle search and single point, in our DFT code, 3 runs (169 atoms): 396 to 992 s each on 8 vCPUs (Intel Xeon).", "single points in HSE06, DD-PBE0, HISS, with the search for lower states, in our DFT code, 5 runs (169 atoms): 40 to 56 s each on one H100.", "HSE06 saddle search and single point, in our DFT code, 3 runs (169 atoms): 27 to 31 s each on one H100.", "r²SCAN relaxation and single point, in our DFT code, 3 runs (169 atoms): 155 to 953 s each on 8 vCPUs (AMD EPYC, Intel Xeon).", "single points in HSE06, DD-PBE0, HISS, with the search for lower states, in our DFT code (169 atoms): 2,291 s on 16 vCPUs (Intel Xeon).", "HSE06 relaxation and single point, in our DFT code (169 atoms): 406 s on 16 vCPUs (AMD EPYC).", "the whole cell's rough r²SCAN force constants, by finite differences, in our DFT code, 4 runs (169 atoms): 172 to 194 s each on one H100.", "HSE06 relaxation and single point, in our DFT code, 2 runs (169 atoms): 27 to 34 s each on one H100."]}